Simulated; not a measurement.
{"property": "local vibrational modes of a defect", "host": "4H-SiC", "formula": "SiC", "defect": "C on a site of Si paired with vanadium (V, which isn't a vacancy) on a site of Si", "symbol": "C_Si–V_Si", "charge": "+1", "space_group_of_the_host": "P6_3mc", "series": ["Local modes of C on a site of Si paired with another defect, in 4H-SiC", "Local modes of C_Si–V_Si in 4H-SiC, by charge", "Local modes of C_Si–V_Si(+1) across hosts"], "method": "Every value is calculated by DFT, and not measured, in the plane-wave PAW program VASP 6.6.1, and is in the meta-GGA r²SCAN unless it's under another method's name. The cell has 96 sites, on the lattice of r²SCAN in our DFT code, with one mean-value k-point, a cutoff of 500 eV and the PAW files C_GW_new, Si and V_sv_GW. Its charge has a uniform background, and its forces no correction for that. Each run began with a rough one in PBEsol, from neutral atoms, whose mismatch in charge can set off a BRMIX warning there. The form and spin that it starts from were the lowest at this charge in HSE06, in a search of many sites, shapes and spins in our DFT code, on an earlier build, in which this charge is stable for some Fermi levels. That leaves out states whose carrier spreads into the host's bands. Such a search misses a lower form in about 4% of cases. r²SCAN relaxed that start, and moved the light atom (C#1) by ±0.02 Å along three axes. The other force constants began as the perfect supercell's in r²SCAN, with guessed springs for new bonds. Those that a local mode needs were then calculated, by further moves along it, until at least 95% of it lay along calculated moves. That analysis is by our own code. To compare methods, the screened hybrid HSE06 and the GGAs PBEsol and RPBE were each set to relax the defect in that cell, and to move it there along the highest of those modes, up to three (only the highest of a degenerate set), allowing for a small change in their shape. All keep that one lattice. Each method's own would change its values. There is no dispersion term, spin–orbit coupling, temperature or zero-point expansion of the lattice.", "lab_check": "For modes of heavier atoms, r²SCAN passed a check against 45 measured lines in semiconductors, with none in an oxide. It found no mode for one. Its harmonic values of the rest were 2.0% off on average and 9% at worst, and its changes between defects in one host were 8% off, with the right sign in 269 of the 270 that were over 3%. HSE06 was about 2% off, and PBEsol and RPBE 3 to 4% too low. Over both H and heavier atoms, 45 isotope shifts were 4.6% off. Most of the measured lines were read in abstracts, reviews and tables, and no mode in a gap of the host's bands was among them.", "known_error": "In 95 defects in oxides, nitrides and other crystals with wide gaps, a cell of about twice this size changed local modes by 0.5% on average and 2.6% at most, but for one that relaxed otherwise. A 2×2×2 k-mesh changed those of about 120 defects by 0.2% on average and 3% at most. Harder PAW files at 950 eV changed 115 defects' modes by 0.5% on average and 7% at most. Moving every atom changed three defects' by at most 0.2%. A mode near a band's edge can count as local in one cell and not in another, and one can be missed if it's weakly localised, above all in a gap, or if it lies mostly on a displaced neighbour. Under 1,000 cm⁻¹ HSE06's values, which come from its forces, are now and then rough. ", "definitions": "A local mode here lies outside the perfect crystal's phonon bands (over 1% above their top, or in a gap and 2.5% clear of them), and has at least 30% of its kinetic energy on the light atoms and their neighbours. The defect's other atoms may have modes of their own, which are given apart, and only where they were calculated and lie over 2% above the bands. The point group is that of the atoms within about 3 Å of the defect, to 0.05 Å. Modes that it makes degenerate are given as one, at their mean, since the cell's shape and its k-points can split them, and can lower the point group too. Wavenumbers are harmonic unless they're called anharmonic, and are for each element's commonest isotope. Whether a mode shows in infrared absorption or Raman scattering isn't calculated. A light atom's force constants and own wavenumbers are with every other atom held, along its three principal axes, and aren't lines of a spectrum. Its quartiles are those of the wavenumbers among which its kinetic energy along that axis is shared once all atoms move. Inside the host's bands these are rough, since they rest mostly on the perfect crystal's force constants, and are no sharp lines. A small v is a vacancy.", "notes": ["PBEsol has no value for a mode that may mix strongly with others in that method, or that it found unstable."], "structure_in_r²SCAN": {"shape": "One C lies on a 4-fold site of Si, with 4 C at 1.66 to 1.68 Å. One V lies on a 4-fold site of Si, with 4 C at 1.91 to 1.97 Å. Those two atoms are 3.07 Å apart.", "point_group": "Cs", "atoms_Å": {"C#1": "0.000 0.000 0.000", "C#2": "1.358 0.789 -0.542", "C#3": "-0.007 -1.578 -0.539", "C#4": "0.013 0.010 1.669", "C#5": "-1.378 0.788 -0.540", "V#6": "-1.522 -0.882 2.521", "C#7": "-1.559 -2.697 1.915", "C#8": "-1.547 -0.894 4.452"}, "largest_force_left_eV/Å": 0.006}, "electrons_in_r²SCAN": {"net_spin_μB": 0, "least_gap_within_one_spin_at_the_k_point_eV": 1.54, "energies_of_other_net_spins_above_it_unrelaxed_eV": {"2 μB": 1.47}}, "top_of_the_host's_phonon_bands_in_r²SCAN": "956 cm⁻¹, from the force constants of a perfect cell of 160 sites. Those lack the long-range field of the longest longitudinal optical waves, which may lie higher, or in a gap. Without that field a gap among the optical bands can also close, and a mode in it then isn't listed.", "local_modes": [{"r²SCAN_wavenumber_cm⁻¹": 711, "degeneracy": 1, "lies": "in the gap between the host's phonon bands, from 627 to 740 cm⁻¹", "motion": "It's mostly a motion of other atoms, with under a tenth of its kinetic energy on C#1.", "shares_of_its_kinetic_energy": {"C#5": 0.16, "C#2": 0.12, "C#3": 0.1, "C#7": 0.06}, "moves_for_a_longest_of_1": {"C#1": "-0.20 -0.22 -0.01", "C#2": "-0.17 0.77 -0.39", "C#3": "0.70 0.33 0.24", "C#4": "0.09 0.00 -0.11", "C#5": "-0.42 -0.89 0.15", "V#6": "-0.07 0.12 0.05", "C#7": "0.03 -0.60 -0.20", "C#8": "0.09 0.03 -0.24"}, "changes_of_bonds_with_those_moves": {"C#1–C#2": 0.61, "C#1–C#3": -0.6, "C#1–C#5": -0.18}, "by_method_cm⁻¹": {"r²SCAN": 711, "HSE06": 714, "PBEsol": 697, "RPBE": 703}, "methods'_range_as_%_of_their_mean": 2.5}, {"r²SCAN_wavenumber_cm⁻¹": 706, "degeneracy": 1, "lies": "in the gap between the host's phonon bands, from 627 to 740 cm⁻¹", "motion": "It's mostly a motion of other atoms, with under a tenth of its kinetic energy on C#1.", "shares_of_its_kinetic_energy": {"C#2": 0.32, "C#3": 0.21, "C#1": 0.1, "C#8": 0.04, "C#4": 0.03}, "moves_for_a_longest_of_1": {"C#1": "-0.36 -0.40 -0.01", "C#2": "0.73 -0.03 -0.69", "C#3": "-0.53 0.41 0.47", "C#4": "0.20 0.15 -0.12", "C#5": "0.00 -0.08 0.04", "V#6": "0.00 -0.02 0.07", "C#7": "-0.19 0.00 0.06", "C#8": "-0.01 -0.11 -0.31"}, "changes_of_bonds_with_those_moves": {"C#1–C#2": 1.29, "C#1–C#3": -0.92, "C#1–C#4": -0.11, "C#1–C#5": -0.17}, "isotopes_in_r²SCAN": [{"change": "¹³C in place of ¹²C at C#1", "wavenumber_cm⁻¹": 703, "shift_cm⁻¹": -2.8}], "by_method_cm⁻¹": {"r²SCAN": 706, "HSE06": 731, "RPBE": 718}, "methods'_range_as_%_of_their_mean": 3.6}, {"r²SCAN_wavenumber_cm⁻¹": 697, "degeneracy": 1, "lies": "in the gap between the host's phonon bands, from 627 to 740 cm⁻¹", "motion": "It's mostly a motion of other atoms, with under a tenth of its kinetic energy on C#1.", "shares_of_its_kinetic_energy": {"C#5": 0.22, "C#3": 0.1, "C#8": 0.1, "C#1": 0.09, "C#2": 0.08, "C#4": 0.06, "C#7": 0.06}, "moves_for_a_longest_of_1": {"C#1": "0.49 -0.43 0.03", "C#2": "0.15 -0.46 0.37", "C#3": "0.28 0.40 0.48", "C#4": "-0.49 0.14 0.13", "C#5": "-0.50 0.35 -0.79", "V#6": "0.02 0.11 0.07", "C#7": "-0.03 -0.50 -0.14", "C#8": "-0.08 0.55 -0.39"}, "changes_of_bonds_with_those_moves": {"C#1–C#2": -0.41, "C#1–C#3": -0.93, "C#1–C#4": 0.1, "C#1–C#5": 1.45}, "isotopes_in_r²SCAN": [{"change": "¹³C in place of ¹²C at C#1", "wavenumber_cm⁻¹": 694, "shift_cm⁻¹": -2.7}, {"change": "¹³C in place of ¹²C at C#5", "wavenumber_cm⁻¹": 693, "shift_cm⁻¹": -4.6}], "by_method_cm⁻¹": {"r²SCAN": 697, "HSE06": 729, "PBEsol": 713, "RPBE": 713}, "methods'_range_as_%_of_their_mean": 4.5}, {"r²SCAN_wavenumber_cm⁻¹": 690, "degeneracy": 1, "lies": "in the gap between the host's phonon bands, from 627 to 740 cm⁻¹", "motion": "It's mostly a motion of other atoms, with under a tenth of its kinetic energy on C#1.", "shares_of_its_kinetic_energy": {"C#4": 0.3, "C#3": 0.14, "C#5": 0.12, "C#2": 0.08, "V#6": 0.03, "C#8": 0.03}, "moves_for_a_longest_of_1": {"C#1": "0.15 -0.08 0.08", "C#2": "-0.25 -0.27 -0.36", "C#3": "0.03 -0.66 0.12", "C#4": "0.53 0.75 -0.39", "C#5": "-0.58 0.08 -0.25", "V#6": "-0.14 -0.07 0.01", "C#7": "-0.13 0.17 0.13", "C#8": "-0.29 -0.07 0.08"}, "changes_of_bonds_with_those_moves": {"C#1–C#2": -0.27, "C#1–C#3": 0.53, "C#1–C#4": -0.46, "C#1–C#5": 0.79}, "isotopes_in_r²SCAN": [{"change": "¹³C in place of ¹²C at C#4", "wavenumber_cm⁻¹": 680, "shift_cm⁻¹": -9.7}]}, {"r²SCAN_wavenumber_cm⁻¹": 681, "degeneracy": 1, "lies": "in the gap between the host's phonon bands, from 627 to 740 cm⁻¹", "motion": "It's mostly a motion of other atoms, with under a tenth of its kinetic energy on C#1.", "shares_of_its_kinetic_energy": {"C#4": 0.38, "C#5": 0.24, "C#3": 0.1, "C#2": 0.02}, "moves_for_a_longest_of_1": {"C#1": "0.07 0.03 0.00", "C#2": "-0.21 0.13 -0.04", "C#3": "-0.17 0.44 -0.19", "C#4": "0.66 -0.75 -0.07", "C#5": "-0.60 0.52 0.09", "C#7": "-0.08 -0.03 0.05", "C#8": "-0.12 0.04 0.05"}, "changes_of_bonds_with_those_moves": {"C#1–C#2": -0.16, "C#1–C#3": -0.32, "C#1–C#5": 0.75}}, {"r²SCAN_wavenumber_cm⁻¹": 653, "degeneracy": 1, "lies": "in the gap between the host's phonon bands, from 627 to 740 cm⁻¹", "motion": "It mainly stretches C#4–C#1.", "shares_of_its_kinetic_energy": {"C#4": 0.39, "C#1": 0.27, "C#2": 0.07, "C#5": 0.03, "C#3": 0.02}, "moves_for_a_longest_of_1": {"C#1": "-0.09 -0.06 -0.83", "C#2": "-0.31 -0.18 -0.21", "C#3": "-0.07 0.14 -0.19", "C#4": "0.37 0.23 0.90", "C#5": "0.10 -0.17 -0.21", "C#7": "0.15 -0.03 -0.06", "C#8": "-0.14 -0.07 -0.15"}, "changes_of_bonds_with_those_moves": {"C#1–C#2": -0.44, "C#1–C#3": -0.4, "C#1–C#4": 1.73, "C#1–C#5": -0.41}, "direction_of_C#1's_move": "8° from the c axis", "isotopes_in_r²SCAN": [{"change": "¹³C in place of ¹²C at C#1", "wavenumber_cm⁻¹": 646, "shift_cm⁻¹": -6.6}, {"change": "¹³C in place of ¹²C at C#4", "wavenumber_cm⁻¹": 644, "shift_cm⁻¹": -9.2}]}], "light_atoms_in_r²SCAN": [{"atom": "C#1", "neighbours_Å": {"C#2": 1.662, "C#3": 1.668, "C#4": 1.669, "C#5": 1.677}, "principal_axes": [{"axis": "0.05 1.00 0.04", "force_constant_eV/Å²": 21.2, "own_wavenumber_cm⁻¹": 693, "quartiles_cm⁻¹": [570, 650, 810]}, {"axis": "0.96 -0.04 -0.27", "force_constant_eV/Å²": 20.7, "own_wavenumber_cm⁻¹": 684, "quartiles_cm⁻¹": [590, 610, 810]}, {"axis": "-0.27 0.06 -0.96", "force_constant_eV/Å²": 20.2, "own_wavenumber_cm⁻¹": 677, "quartiles_cm⁻¹": [570, 650, 790]}]}], "bonds_by_method_Å": {"mean from C#1 to C#2, C#3, C#4 and C#5": {"r²SCAN": 1.669, "HSE06": 1.658, "PBEsol": 1.649, "RPBE": 1.657}}, "host_crystal": {"primitive_cell_Å": ["3.0779 0.0000 0.0000", "-1.5390 2.6655 0.0000", "0.0000 0.0000 10.0772"], "supercell_matrices": {"96 sites": [[4, 2, 0], [-2, 2, 0], [1, 2, 1]]}}, "run_times": ["r²SCAN relaxation, force constants and local modes, in VASP, in the small cell (96 atoms): 5,419 s on 16 vCPUs (Intel Xeon).", "HSE06 relaxation and displacements, in VASP, in the small cell (96 atoms): 1,811 s on 32 vCPUs (Intel Xeon).", "PBEsol relaxation and displacements, in VASP, in the small cell (96 atoms): 394 s on 16 vCPUs (AMD EPYC).", "RPBE relaxation and displacements, in VASP, in the small cell (96 atoms): 310 s on 16 vCPUs (AMD EPYC).", "r²SCAN single point at another spin, in VASP, in the small cell (96 atoms): 170 s on 16 vCPUs (Intel Xeon)."]}